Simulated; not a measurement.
{"reaction": "CuI + (CH3)3CNH2 → Cu((CH3)3CNH) + HI", "what": "Protolysis in the gas: the (CH3)3CNH of (CH3)3CNH2 takes the place of I on Cu, and that leaves with its H.", "about": "One reaction of two uncharged molecules in the gas. The first is a precursor for atomic layer or chemical vapour deposition, a fragment of one or the product of its earlier exchanges, and the other a co-reactant, etchant, by-product or radical that it may meet. Such reactions run where doses overlap, and are only analogues of those on a surface. The reaction was listed by rule, so the same pair may react faster in another way, and its molecules may never have been made. Each is taken as a monomer, though some, such as BH3 and many of Al's, dimerise. Formulas show which atoms are joined, and no multiple bonds.", "method": {"program": "PySCF 2.15.1, in Gaussian basis sets with density fitting. Elements beyond Kr have scalar-relativistic core potentials, and lighter ones no relativity.", "search": "The learned potential OrbMol-v2 searched each molecule's shapes, conformers and spins. It sought the path from random guesses with the bonds half made, and by drawing the free molecules together, and followed each saddle down on both sides. Isomers of one complex are taken to interconvert freely.", "structures": "The lowest few forms of each molecule and the lowest path's saddles were relaxed in ωB97X-D3(BJ), in def2-TZVP with def2-SVP on C and H. So were that path's intermediates, and the reactants' complex and the deepest one where the potential binds them by over 34 kJ/mol, in one whole spin. That functional also gave the harmonic vibrations (by finite differences), the dipoles, the Mayer bond orders and the Hirshfeld charges, whose free atoms are spherical, spin-restricted Hartree–Fock ones.", "energies": "Single points on those structures in def2-TZVPD, with no counterpoise correction. ωB97M-V is the main method, and each molecule has the spin that is lowest in it. Open shells are unrestricted, and so is a singlet saddle, pair's complex or molecule with a partly filled d shell, where ωB97X-D3(BJ) finds that lower. Those states were tested for stability only in that functional, from which the others start. The d⁰ molecules of Cr, Ru and Os were tested too, unless a doubt says otherwise, but are taken as open shells only where all four functionals prefer that by 8 kJ/mol or more, since exact exchange favours it. Other singlet molecules are restricted and untested. r²SCAN has no exact exchange, and usually puts barriers too low. Spin–orbit coupling is left out, but for the levels of free O, OH and halogen atoms, which are from separate first-order PBE0 runs in our DFT code.", "CCSD(T)": "On restricted Hartree–Fock orbitals with a frozen core, in def2-TZVPP, plus MP2's change on going to def2-QZVPP. It isn't extrapolated to a complete basis. Transition metals' outer s and p shells, and the d shells of Ga to Br and In to I, are correlated in these valence bases with no counterpoise correction, which overbinds their saddles and complexes (by up to 26 kJ/mol, or 39%, in a few tests in MP2).", "thermal_terms": "Ideal gases at 1 bar, of rigid rotors with unscaled harmonic vibrations, each in one conformer. The entropy of modes under about 100 cm⁻¹ is damped by Grimme's formula. All the methods share these terms.", "rates": "Transition-state theory from the free reactants over each saddle, with Eckart's tunnelling. That is in series with their meeting, as hard spheres 5 Å across, and with the products' parting, by detailed balance with such a meeting (or for a single product, with its falling apart at kT/h). They're forward rates, in the limit of high pressure, with any complex in a steady state. An error of 10 kJ/mol changes one eightfold at 300 °C. The shared entropies' error can be tenfold too, and isn't in the spread."}, "known_errors": ["Against measurements on small molecules, ωB97M-V missed three of our five marks. Its reaction enthalpies are off by 7 kJ/mol on average (8%) in 27 cases with no transition metal, which passed, and by 20 (24%) in 14 with one, which missed. Its 16 rates of abstraction are off threefold on average, which passed. Its 12 other rates are off twentyfold, and their changes between like cases by 106%, which missed. The worst are its only two of transition metals: Ti(NMe2)4 with NH3 is ten million times too slow, for no known reason, and Fe(CO)4 with H2, which changes spin, 20,000 times too fast. Its 20 activation energies are off by 7 kJ/mol (42%), which missed. In that order CCSD(T), which lacks that Ti case, is off by 6%, 16%, elevenfold, eightfold and 21%. Four more cases have no calculated rate. Nearly all the rates are of silanes and germanes, and none is of Mo, W, Ru, Rh or Ir, nor of an exchange between centres, a silylation, an addition to an oxo or a transfer of O.", "In 47 random cases with a rate, most of them small, a separate search from other random starts gave one over ten times higher in 1 (2%), by 300,000 times, and over ten times lower in 2.", "DFT refines only the potential's lowest saddle for a stage, unless that fails. "], "molecules": {"CuI": {"spin": "singlet", "reacting_bonds": ["Cu–I 2.37 Å, order 1.04"], "charges_e": ["Cu +0.36"], "dipole_D": 5.15, "symmetry_number": 1}, "(CH3)3CNH2": {"spin": "singlet", "reacting_bonds": ["H–N 1.02 Å, order 0.99"], "dipole_D": 1.29, "symmetry_number": 1}, "Cu((CH3)3CNH)": {"spin": "singlet", "reacting_bonds": ["Cu–N 1.83 Å, order 0.96"], "charges_e": ["Cu +0.35"], "dipole_D": 3.08, "symmetry_number": 1}, "HI": {"spin": "singlet", "reacting_bonds": ["H–I 1.61 Å, order 0.99"], "dipole_D": 0.51, "symmetry_number": 1}}, "reaction_enthalpy_at_298_K_kJ_mol": {"ωB97M-V": 181.7, "PW6B95-D3(BJ)": 181.2, "PBE0-D3(BJ)": 181.3, "r²SCAN-D4": 160.4, "CCSD(T)": 167.2, "range": "21.3 kJ/mol, 12% of their mean size", "signs": "agree"}, "of_which_zero_point_kJ_mol": -17.9, "reaction_entropy_at_298_K_J_mol_K": -1.8, "ωB97M-V_reaction_free_energy_at_1_bar_kJ_mol": {"100 °C": 182.7, "200 °C": 183.2, "300 °C": 183.6, "400 °C": 184.0}, "paths": [{"whole_spin": "singlet", "tries": 72, "path": "The lowest found. A lower one may exist.", "stages": [{"no_barrier": "On the potential the free products can fall together into the reactants' complex with no barrier. ωB97X-D3(BJ) single points at 24 places on that approach, from +3 to -402 kJ/mol over those molecules in their lowest spins, show none over 4 kJ/mol, though one between two of them wouldn't show, and that functional and basis tend to bind more than ωB97M-V does."}], "lowest_complexes_found": [{"what": "the reactants' complex", "enthalpy_over_the_free_reactants_at_298_K_kJ_mol": {"ωB97M-V": -165.1, "PW6B95-D3(BJ)": -161.9, "PBE0-D3(BJ)": -169.7, "r²SCAN-D4": -187.9, "range": "26.0 kJ/mol, 15% of their mean size", "signs": "agree"}, "entropy_at_298_K_J_mol_K": -154.1, "parting": ["Cu–I 2.38 Å, order 1.02", "H–N 1.02 Å, order 0.96"], "forming": ["Cu–N 1.97 Å, order 0.50", "H–I 4.80 Å, order 0.00"], "charge_on_the_first_reactants_atoms_e": -0.25}]}], "rates": {"no_saddle": "The methods enter only by the reaction's free energy, so their agreement says nothing of the rate's error.", "°C": [100, 200, 300, 400], "log10_rate_constant_cm3_per_molecule_and_s": {"ωB97M-V": [-35.1, -29.7, -26.2, -23.7], "PW6B95-D3(BJ)": [-35.1, -29.7, -26.2, -23.7], "PBE0-D3(BJ)": [-35.1, -29.7, -26.2, -23.7], "r²SCAN-D4": [-32.2, -27.4, -24.3, -22.1], "CCSD(T)": [-33.1, -28.1, -24.9, -22.6], "range": [2.9, 2.3, 1.9, 1.6]}, "ωB97M-V_log10_chance_per_collision": [-25.6, -20.3, -16.8, -14.3], "ωB97M-V_limited_at_300_°C_by": "the products' parting, so this is only a ceiling, and the need to line up can make the real rate far lower"}, "doubts": ["Some of these results are doubtful; see the notes after them."], "notes_on_the_results": {"doubts": ["At 100 °C and 1 bar a complex's free energy in ωB97M-V is 107 kJ/mol under both the free reactants' and the products'. So once collisions have cooled it the pair can be held there, and the products may come far more slowly than this rate, which counts only free reactants."]}, "run_times": ["search over shapes, conformers and spins, with the learned potential OrbMol-v2, 4 runs (2 to 16 atoms): 7 to 38 s each on 4 vCPUs (AMD EPYC, Intel Xeon).", "ωB97X-D3(BJ) relaxations and vibrations, and single points in four functionals, in PySCF (2 atoms): 67 s on 16 vCPUs (AMD EPYC).", "ωB97X-D3(BJ) relaxations and vibrations, and single points in four functionals, in PySCF, 2 runs (2 to 16 atoms): 11 to 340 s each on 4 vCPUs (AMD EPYC).", "ωB97X-D3(BJ) relaxations and vibrations, and single points in four functionals, in PySCF (16 atoms): 461 s on 8 vCPUs (AMD EPYC).", "search for a reaction's path, with the learned potential OrbMol-v2 (18 atoms): 255 s on 16 vCPUs (Intel Xeon).", "ωB97X-D3(BJ) single points along a path, in PySCF (18 atoms): 640 s on 8 vCPUs (AMD EPYC).", "ωB97X-D3(BJ) relaxation of a complex, its vibrations, and single points in four functionals, in PySCF (18 atoms): 1,296 s on 8 vCPUs (AMD EPYC).", "CCSD(T) in a triple-zeta basis, and MP2 in that and a quadruple-zeta one, in PySCF, 2 runs (2 atoms): 5 to 81 s each on 4 vCPUs (AMD EPYC).", "CCSD(T) in a triple-zeta basis, and MP2 in that and a quadruple-zeta one, in PySCF, 2 runs (16 atoms): 439 to 3,801 s each on 16 vCPUs (AMD EPYC)."]}